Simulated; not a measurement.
{"material": "R-3 Y₆WO₁₂(11-20) on R3m GeTe(11-20)", "family": "junctions of semiconductors and insulators", "design": {"substrate": "GeTe", "film": "Y6WO12", "fit": 1}, "method": "One abrupt interface between two stoichiometric slabs in vacuum, at 0 K, with the film strained to the substrate. Indices are on the axes of each space group's standard setting. Each crystal was relaxed beforehand in r²SCAN+rVV10 in VASP. The learned potential PET-MAD ranked its faces and endings, and with D3 chose the arrangement, and but for magnetic metals and some other magnets set the film's thinning and inner displacements and each slab's far face, which DFT holds as they are. r²SCAN+rVV10 in our DFT code (PAW, 480 eV, dipole correction) relaxed up to 6 Å on each side of the interface, and the same atoms of each slab alone, for up to three pairs of endings. The values are those of the pair with the highest work of separation less the cost of its two cuts, which is the potential's less what the bare slabs gain in DFT. Band edges are those of the unstrained bulk crystals in HSE06, plus any spin–orbit shift, lined up by the atoms' potentials in each slab's middle, and followed to the interface along any field there. The spin–orbit shifts of GeTe are HSE06's own, on that build. They're how far the whole zone's edges move, against the mean potential, when the coupling is turned on. The spin–orbit shifts of Y₆WO₁₂ are from r²SCAN in VASP.", "check_against_measurements": {"summary": "The valence offsets were compared with published measurements on 103 pairs, whatever face was measured, and the conduction offsets on 40, many of them derived from measured gaps. They were 0.91 and 0.93 eV off (root mean square). Half of the valence offsets were within 0.38 eV, but 19 missed by over 1 eV, and the worst by 3.9 eV. Sorted afterwards, those with a face that is said to be made neutral by a partly filled plane, or with a warning of a field, did no better than predicting no change, and those with a gap of over 6 eV were about 1.2 eV off. The work and the dipole are unchecked. About a fifth of the library was added after this comparison: most of its magnets, ordered alloys and semimetals, every crystal of over 24 atoms, and those with Pr, Nd or a noble gas.", "properties": {"valence offset": {"bar": "missed, with a mean error in a change of 0.92 eV, against a bar of 0.35 and 1.76 for predicting no change", "least_change_taken_as_resolved": "0.95 eV"}, "conduction offset": {"bar": "missed, with a mean error in a change of 0.70 eV, against a bar of 0.35 and 1.42 for predicting no change", "least_change_taken_as_resolved": "0.95 eV"}}}, "known_limit": "Our DFT code often warns that a k-mesh, which is shifted off Γ, lacks the crystal's symmetry. For 107 bulk crystals with that warning, the HSE06 gaps were within 0.1 eV of VASP's. Its effect on the slabs is untested.", "warnings": ["Nothing tests how far the two crystals would react in time, or whether this interface could be grown. Other faces, endings or oxygen contents can give very different values."], "caution": "Some of these results are doubtful; see the notes after them.", "substrate": {"formula": "GeTe", "space_group": "R3m", "lattice_lengths_A": [4.177, 4.177, 10.751], "face": "(11-20)", "cells_in_the_ending": 1, "outer_planes_before_relaxing": "GeTe, GeTe at 2.1 Å", "on_the_relaxed_bare_face": "each element's outermost atom lies at a depth of 0.0 Å for Te and 0.2 Å for Ge", "hse06_gap_eV": 0.6, "r2scan_rvv10_gap_without_spin_orbit_coupling_eV": 0.55, "spin_orbit_coupling_included": true, "bare_ionisation_energy_eV": 4.69, "bare_electron_affinity_eV": 4.08}, "film": {"formula": "Y6WO12", "space_group": "R-3", "lattice_lengths_A": [9.737, 9.737, 9.293], "face": "(11-20)", "cells_in_the_ending": 1, "outer_planes_before_relaxing": "YO, YO at 0.8 Å, O₂ at 1.1 Å, YO at 1.5 Å", "on_the_relaxed_bare_face": "each element's outermost atom lies at a depth of 0.0 Å for O, 0.0 Å for Y and 2.1 Å for W", "note": "The lattice lengths are the unstrained crystal's, and the bare levels the strained film's.", "hse06_gap_eV": 4.41, "r2scan_rvv10_gap_without_spin_orbit_coupling_eV": 3.46, "spin_orbit_coupling_included": true, "bare_ionisation_energy_eV": 5.23, "bare_electron_affinity_eV": 0.83}, "fit": "2 cells of Y₆WO₁₂(11-20) on 4 of GeTe(11-20), with [1-102] along [1-10-1], in 103.7 Å² and 240 atoms; the film is strained by +4.3% and −4.8% in the plane and +0.4% along its normal", "values": {"valence_offset_eV": -2.64, "conduction_offset_eV": 1.16, "work_of_separation_J_per_m2": 0.88, "shortest_distance_across_A": 1.83, "interface_dipole_eV": -2.1, "alignment": "straddling (type I), with the lower conduction edge in GeTe and the higher valence edge in GeTe"}, "standard_errors": {}, "definitions": {"valence_offset_eV": "The film's valence edge less the substrate's.", "conduction_offset_eV": "The film's conduction edge less the substrate's.", "work_of_separation_J_per_m2": "The energy to part the interface into two relaxed slabs, with the film still strained.", "shortest_distance_across_A": "The shortest distance between an atom of the substrate and one of the film.", "interface_dipole_eV": "How far joining raises the film's levels against the substrate's, from where a common vacuum level puts them."}, "search": ["the learned potential PET-MAD, with D3's dispersion, relaxed 32 placings, and has a work of separation of 0.92 J/m² for this one", "GeTe ends, before relaxing and in one cell of its face, in GeTe, GeTe at 2.1 Å", "Y₆WO₁₂ ends, before relaxing and in one cell of its face, in YO, YO at 0.8 Å, O₂ at 1.1 Å, YO at 1.5 Å"], "other_endings": [], "bonding": "shortest distance across 1.83 Å (O–Ge, the film's atom first); contacts within 1.17 times their covalent radii and 0.7 Å of both atoms' shortest: O–Ge 1.9 per nm² at 1.83–1.86 Å, Y–Te 3.9 per nm² at 3.13–3.53 Å, Y–Ge 1.0 per nm² at 3.13 Å", "structure": {"cell_A": [[-8.639, 0.0, 0.0], [3.758, -12.004, 0.0], [0.0, 0.0, 56.0]], "symbols": "Ge Te Ge Te Ge Te Ge Te Ge Te Ge Te Ge Te Ge Te Ge Te Ge Te Ge Te Ge Te Ge Te Ge Te Ge Te Ge Te Ge Te Ge Te Ge Te Ge Te Ge Te Ge Te Ge Te Ge Te Ge Te Ge Te Ge Te Ge Te Ge Te Ge Te Ge Te Ge Te Ge Te Ge Te Ge Te Ge Te Ge Te Ge Te Ge Te Ge Te Ge Te Ge Te Ge Te Ge Te Y O O Y O O Y O O W O O Y O O Y O O Y Y O O Y O O Y O O W O O Y O O Y O O Y Y O O Y O O Y O O W O O Y O O Y O O Y Y O O Y O O Y O O W O O Y O O Y O O Y Y O O Y O O Y O O W O O Y O O Y O O Y Y O O Y O O Y O O W O O Y O O Y O O Y Y O O Y O O Y O O W O O Y O O Y O O Y Y O O Y O O Y O O W O O Y O O Y O O Y", "substrate_atoms": 88, "positions_from_the_learned_potential_A": [[3.46, -11.94, 7.26], [-0.5, -3.24, 6.99], [-2.52, -3.07, 8.87], [-2.52, -0.22, 9.06], [3.67, -11.93, 11.33], [-0.46, -3.21, 11.25], [-2.32, -3.01, 13.32], [-2.47, -0.21, 13.32], [-0.02, -0.01, 15.4], [-0.45, -3.21, 15.4], [-2.32, -3.01, 17.49], [-2.47, -0.21, 17.49], [-0.02, -0.01, 19.58], [-0.45, -3.21, 19.58], [-2.32, -3.01, 21.67], [-2.47, -0.21, 21.67], [3.61, -11.96, 23.6], [-0.45, -3.22, 23.74], [-2.5, -3.11, 26.01], [-2.53, -0.24, 25.92], [3.0, -11.86, 28.4], [-0.55, -3.15, 27.99], [-4.9, -5.93, 7.26], [-5.1, -9.24, 6.99], [1.52, -9.07, 8.87], [1.52, -6.22, 9.06], [-4.69, -5.92, 11.33], [-5.06, -9.21, 11.25], [1.72, -9.02, 13.32], [1.57, -6.21, 13.32], [-4.62, -6.01, 15.4], [-5.05, -9.21, 15.4], [1.72, -9.02, 17.49], [1.57, -6.21, 17.49], [-4.62, -6.01, 19.58], [-5.05, -9.21, 19.58], [1.72, -9.02, 21.67], [1.57, -6.21, 21.67], [-4.68, -6.0, 23.76], [-5.02, -9.2, 23.75], [1.68, -9.03, 25.99], [1.65, -6.19, 26.06], [-4.79, -6.01, 27.81], [-5.14, -9.17, 28.03], [-0.86, -11.94, 7.26], [-4.82, -3.24, 6.99], [-6.84, -3.07, 8.87], [-6.84, -0.22, 9.06], [-0.65, -11.93, 11.33], [-4.78, -3.21, 11.25], [-6.64, -3.01, 13.32], [-6.79, -0.21, 13.32], [-4.34, -0.01, 15.4], [-4.77, -3.21, 15.4], [-6.64, -3.01, 17.49], [-6.79, -0.21, 17.49], [-4.34, -0.01, 19.58], [-4.77, -3.21, 19.58], [-6.64, -3.01, 21.67], [-6.79, -0.21, 21.67], [-0.76, -11.97, 23.77], [-4.78, -3.22, 23.75], [-6.75, -2.99, 25.84], [-6.76, -0.21, 25.87], [-0.92, -11.99, 27.57], [-4.81, -3.28, 27.79], [-0.58, -5.93, 7.26], [-0.78, -9.24, 6.99], [-2.8, -9.07, 8.87], [-2.8, -6.22, 9.06], [-0.37, -5.92, 11.33], [-0.74, -9.21, 11.25], [-2.6, -9.02, 13.32], [-2.75, -6.21, 13.32], [-0.3, -6.01, 15.4], [-0.73, -9.21, 15.4], [-2.6, -9.02, 17.49], [-2.75, -6.21, 17.49], [-0.3, -6.01, 19.58], [-0.73, -9.21, 19.58], [-2.6, -9.02, 21.67], [-2.75, -6.21, 21.67], [-0.36, -5.97, 23.67], [-0.8, -9.23, 23.77], [-2.95, -9.11, 25.98], [-2.87, -6.27, 25.87], [-0.32, -5.86, 28.11], [-0.71, -9.31, 27.82], [-2.82, -11.28, 49.01], [-8.28, -0.62, 49.0], [-1.17, -10.04, 48.25], [-7.2, -2.32, 48.05], [-5.55, -0.88, 48.21], [1.53, -9.61, 47.95], [2.55, -11.65, 47.71], [-4.21, -10.22, 47.83], [-2.14, -1.62, 47.41], [-1.99, -3.37, 46.94], [0.41, -11.24, 46.36], [-6.59, -2.29, 46.01], [-4.65, -1.0, 46.14], [-3.6, -3.13, 45.77], [3.34, -11.78, 45.73], [-3.76, -10.18, 45.39], [-1.0, -2.97, 45.23], [-2.59, -11.92, 44.89], [-8.0, -1.49, 44.55], [1.52, -11.18, 44.35], [-3.84, -0.77, 44.06], [-5.41, -9.81, 43.64], [-2.62, -2.49, 43.48], [-1.07, -0.9, 43.27], [-2.81, -9.54, 43.09], [-1.68, -11.7, 42.88], [0.17, -10.4, 42.82], [-6.68, -1.55, 42.56], [-6.32, -3.35, 42.03], [-4.07, -11.16, 41.5], [-2.29, -2.31, 41.23], [-0.43, -1.01, 41.18], [0.7, -3.17, 40.96], [-1.04, -11.82, 40.78], [0.5, -10.22, 40.57], [-5.35, -2.91, 40.42], [1.71, -11.94, 39.99], [-3.66, -1.5, 39.72], [-2.77, -11.21, 39.45], [-8.14, -0.77, 39.17], [-1.09, -9.81, 38.75], [-6.93, -2.49, 38.59], [-5.39, -0.9, 38.38], [1.51, -9.54, 38.2], [2.64, -11.7, 37.99], [-4.15, -10.4, 37.93], [-2.36, -1.55, 37.66], [-2.0, -3.35, 37.14], [0.25, -11.16, 36.61], [-6.61, -2.31, 36.34], [-4.75, -1.01, 36.29], [-3.62, -3.17, 36.07], [3.28, -11.82, 35.89], [-3.82, -10.22, 35.68], [-1.03, -2.91, 35.53], [-2.58, -11.94, 35.1], [-7.97, -1.5, 34.86], [1.55, -11.2, 34.58], [-3.85, -0.78, 34.25], [-5.42, -9.75, 33.96], [-2.67, -2.53, 33.78], [-1.13, -0.92, 33.45], [-2.86, -9.63, 33.35], [-1.74, -11.77, 33.03], [0.15, -10.39, 33.06], [-6.93, -1.46, 32.81], [-6.32, -3.39, 32.3], [-4.38, -11.1, 31.66], [-2.18, -2.36, 31.33], [-0.24, -1.14, 31.55], [0.67, -3.24, 31.32], [-0.86, -11.85, 30.96], [0.57, -10.26, 30.92], [-5.24, -2.58, 31.12], [1.86, -11.94, 29.84], [-3.68, -1.5, 30.09], [-4.7, -5.27, 49.01], [-6.4, -6.62, 49.0], [-3.05, -4.04, 48.25], [-5.32, -8.32, 48.05], [-3.67, -6.89, 48.21], [-0.35, -3.61, 47.95], [0.67, -5.65, 47.71], [-6.09, -4.22, 47.83], [-0.26, -7.62, 47.41], [-0.11, -9.37, 46.94], [-1.47, -5.24, 46.36], [-4.71, -8.29, 46.01], [-2.78, -7.0, 46.14], [-1.72, -9.13, 45.77], [1.46, -5.78, 45.73], [-5.64, -4.18, 45.39], [0.88, -8.97, 45.23], [-4.47, -5.92, 44.89], [-6.12, -7.5, 44.55], [-0.35, -5.18, 44.35], [-1.96, -6.77, 44.06], [-7.28, -3.8, 43.64], [-0.74, -8.49, 43.48], [0.81, -6.9, 43.27], [-4.69, -3.54, 43.09], [-3.56, -5.7, 42.88], [-1.7, -4.39, 42.82], [-4.8, -7.56, 42.56], [-4.44, -9.36, 42.03], [-5.95, -5.16, 41.5], [-0.41, -8.32, 41.23], [1.45, -7.01, 41.18], [2.58, -9.17, 40.96], [-2.92, -5.82, 40.78], [-1.38, -4.22, 40.57], [-3.47, -8.91, 40.42], [-0.17, -5.94, 39.99], [-1.78, -7.5, 39.72], [-4.65, -5.21, 39.45], [-6.26, -6.77, 39.17], [-2.96, -3.8, 38.75], [-5.06, -8.49, 38.59], [-3.51, -6.9, 38.38], [-0.37, -3.54, 38.2], [0.76, -5.7, 37.99], [-6.02, -4.39, 37.93], [-0.48, -7.56, 37.66], [-0.12, -9.36, 37.14], [-1.63, -5.16, 36.61], [-4.73, -8.32, 36.34], [-2.87, -7.01, 36.29], [-1.74, -9.17, 36.07], [1.4, -5.82, 35.89], [-5.7, -4.22, 35.68], [0.85, -8.91, 35.53], [-4.47, -5.95, 35.09], [-6.09, -7.51, 34.84], [-0.33, -5.2, 34.59], [-1.97, -6.78, 34.25], [-7.29, -3.75, 33.97], [-0.79, -8.52, 33.75], [0.76, -6.9, 33.43], [-4.71, -3.63, 33.47], [-3.66, -5.73, 33.02], [-1.73, -4.4, 33.09], [-5.02, -7.49, 32.79], [-4.5, -9.39, 32.26], [-6.07, -5.11, 31.73], [-0.4, -8.33, 31.38], [1.6, -7.07, 31.49], [2.44, -9.17, 31.31], [-2.76, -5.81, 30.91], [-1.23, -4.31, 30.98], [-3.5, -8.67, 30.93], [0.1, -6.01, 29.92], [-1.91, -7.55, 30.1]], "relaxed_positions_A": [[3.46, -11.94, 7.26], [-0.5, -3.24, 6.99], [-2.52, -3.07, 8.87], [-2.52, -0.22, 9.06], [3.67, -11.93, 11.33], [-0.46, -3.21, 11.25], [-2.32, -3.01, 13.32], [-2.47, -0.21, 13.32], [-0.02, -0.01, 15.4], [-0.45, -3.21, 15.4], [-2.32, -3.01, 17.49], [-2.47, -0.21, 17.49], [-0.02, -0.01, 19.58], [-0.45, -3.21, 19.58], [-2.32, -3.01, 21.67], [-2.47, -0.21, 21.67], [3.64, -11.96, 23.61], [-0.47, -3.23, 23.76], [-2.5, -3.1, 26.02], [-2.53, -0.23, 25.92], [2.95, -11.86, 28.38], [-0.55, -3.14, 27.98], [-4.9, -5.93, 7.26], [-5.1, -9.24, 6.99], [1.52, -9.07, 8.87], [1.52, -6.22, 9.06], [-4.69, -5.92, 11.33], [-5.06, -9.21, 11.25], [1.72, -9.02, 13.32], [1.57, -6.21, 13.32], [-4.62, -6.01, 15.4], [-5.05, -9.21, 15.4], [1.72, -9.02, 17.49], [1.57, -6.21, 17.49], [-4.62, -6.01, 19.58], [-5.05, -9.21, 19.58], [1.72, -9.02, 21.67], [1.57, -6.21, 21.67], [-4.68, -6.0, 23.73], [-5.05, -9.22, 23.74], [1.68, -9.05, 25.96], [1.59, -6.2, 26.0], [-4.82, -6.02, 27.7], [-5.23, -9.17, 28.03], [-0.86, -11.94, 7.26], [-4.82, -3.24, 6.99], [-6.84, -3.07, 8.87], [-6.84, -0.22, 9.06], [-0.65, -11.93, 11.33], [-4.78, -3.21, 11.25], [-6.64, -3.01, 13.32], [-6.79, -0.21, 13.32], [-4.34, -0.01, 15.4], [-4.77, -3.21, 15.4], [-6.64, -3.01, 17.49], [-6.79, -0.21, 17.49], [-4.34, -0.01, 19.58], [-4.77, -3.21, 19.58], [-6.64, -3.01, 21.67], [-6.79, -0.21, 21.67], [-0.76, -11.97, 23.75], [-4.77, -3.21, 23.72], [-6.73, -2.99, 25.77], [-6.82, -0.2, 25.85], [-0.96, -11.97, 27.53], [-4.85, -3.33, 27.76], [-0.58, -5.93, 7.26], [-0.78, -9.24, 6.99], [-2.8, -9.07, 8.87], [-2.8, -6.22, 9.06], [-0.37, -5.92, 11.33], [-0.74, -9.21, 11.25], [-2.6, -9.02, 13.32], [-2.75, -6.21, 13.32], [-0.3, -6.01, 15.4], [-0.73, -9.21, 15.4], [-2.6, -9.02, 17.49], [-2.75, -6.21, 17.49], [-0.3, -6.01, 19.58], [-0.73, -9.21, 19.58], [-2.6, -9.02, 21.67], [-2.75, -6.21, 21.67], [-0.36, -5.95, 23.67], [-0.8, -9.22, 23.78], [-2.88, -9.08, 25.88], [-2.85, -6.24, 25.81], [-0.36, -5.86, 28.1], [-0.75, -9.32, 27.78], [-2.84, -11.28, 49.01], [-8.29, -0.63, 48.99], [-1.19, -10.05, 48.24], [-7.21, -2.32, 48.05], [-5.56, -0.89, 48.21], [1.51, -9.62, 47.94], [2.54, -11.66, 47.7], [-4.22, -10.23, 47.83], [-2.16, -1.63, 47.4], [-2.01, -3.38, 46.94], [0.39, -11.24, 46.35], [-6.6, -2.29, 46.01], [-4.67, -1.0, 46.13], [-3.61, -3.13, 45.77], [3.32, -11.79, 45.72], [-3.77, -10.19, 45.38], [-1.01, -2.97, 45.22], [-2.61, -11.93, 44.88], [-8.02, -1.5, 44.54], [1.51, -11.19, 44.34], [-3.86, -0.78, 44.06], [-5.42, -9.81, 43.63], [-2.63, -2.5, 43.48], [-1.09, -0.9, 43.26], [-2.83, -9.55, 43.09], [-1.7, -11.71, 42.87], [0.16, -10.4, 42.82], [-6.69, -1.56, 42.55], [-6.33, -3.36, 42.02], [-4.09, -11.16, 41.49], [-2.3, -2.32, 41.22], [-0.45, -1.02, 41.17], [0.68, -3.17, 40.95], [-1.06, -11.82, 40.77], [0.48, -10.23, 40.56], [-5.36, -2.91, 40.41], [1.69, -11.95, 39.98], [-3.68, -1.5, 39.71], [-2.79, -11.22, 39.44], [-8.16, -0.78, 39.17], [-1.1, -9.81, 38.74], [-6.95, -2.5, 38.59], [-5.41, -0.9, 38.37], [1.49, -9.55, 38.2], [2.62, -11.71, 37.98], [-4.16, -10.4, 37.93], [-2.37, -1.56, 37.66], [-2.01, -3.36, 37.13], [0.23, -11.16, 36.6], [-6.62, -2.32, 36.33], [-4.77, -1.02, 36.28], [-3.64, -3.17, 36.06], [3.26, -11.82, 35.88], [-3.84, -10.23, 35.67], [-1.04, -2.91, 35.52], [-2.59, -11.95, 35.09], [-7.98, -1.52, 34.84], [1.53, -11.2, 34.57], [-3.86, -0.78, 34.25], [-5.44, -9.76, 33.97], [-2.68, -2.53, 33.76], [-1.13, -0.92, 33.43], [-2.87, -9.63, 33.35], [-1.75, -11.76, 33.02], [0.14, -10.4, 33.05], [-6.93, -1.47, 32.8], [-6.33, -3.4, 32.29], [-4.38, -11.11, 31.67], [-2.21, -2.37, 31.34], [-0.25, -1.15, 31.52], [0.64, -3.25, 31.34], [-0.86, -11.88, 30.96], [0.56, -10.27, 30.92], [-5.27, -2.61, 31.07], [1.84, -11.96, 29.83], [-3.71, -1.52, 30.06], [-4.71, -5.28, 49.01], [-6.42, -6.63, 48.99], [-3.06, -4.05, 48.24], [-5.33, -8.33, 48.05], [-3.68, -6.89, 48.21], [-0.37, -3.62, 47.94], [0.66, -5.66, 47.7], [-6.1, -4.22, 47.83], [-0.28, -7.63, 47.4], [-0.13, -9.38, 46.94], [-1.49, -5.24, 46.35], [-4.72, -8.3, 46.01], [-2.79, -7.0, 46.13], [-1.73, -9.13, 45.77], [1.44, -5.78, 45.72], [-5.65, -4.19, 45.38], [0.87, -8.97, 45.22], [-4.48, -5.93, 44.88], [-6.14, -7.5, 44.54], [-0.37, -5.18, 44.34], [-1.98, -6.78, 44.06], [-7.3, -3.81, 43.63], [-0.75, -8.5, 43.48], [0.79, -6.9, 43.26], [-4.71, -3.55, 43.09], [-3.58, -5.7, 42.87], [-1.72, -4.4, 42.82], [-4.81, -7.56, 42.55], [-4.45, -9.36, 42.02], [-5.97, -5.16, 41.49], [-0.42, -8.32, 41.22], [1.43, -7.02, 41.17], [2.56, -9.18, 40.95], [-2.94, -5.82, 40.77], [-1.4, -4.23, 40.56], [-3.48, -8.91, 40.41], [-0.18, -5.95, 39.98], [-1.8, -7.51, 39.71], [-4.67, -5.22, 39.44], [-6.28, -6.78, 39.17], [-2.98, -3.81, 38.74], [-5.07, -8.5, 38.59], [-3.53, -6.9, 38.37], [-0.39, -3.55, 38.2], [0.74, -5.7, 37.98], [-6.04, -4.4, 37.93], [-0.5, -7.56, 37.66], [-0.13, -9.36, 37.13], [-1.65, -5.16, 36.6], [-4.74, -8.32, 36.33], [-2.89, -7.02, 36.28], [-1.76, -9.18, 36.06], [1.38, -5.82, 35.88], [-5.72, -4.23, 35.67], [0.83, -8.91, 35.52], [-4.48, -5.96, 35.08], [-6.11, -7.52, 34.82], [-0.34, -5.21, 34.58], [-1.99, -6.79, 34.24], [-7.31, -3.75, 33.97], [-0.8, -8.52, 33.74], [0.75, -6.9, 33.41], [-4.73, -3.61, 33.46], [-3.67, -5.73, 33.01], [-1.75, -4.4, 33.08], [-5.02, -7.49, 32.78], [-4.51, -9.4, 32.26], [-6.1, -5.12, 31.73], [-0.42, -8.34, 31.36], [1.59, -7.08, 31.47], [2.42, -9.2, 31.35], [-2.77, -5.84, 30.92], [-1.25, -4.32, 30.97], [-3.52, -8.68, 30.92], [0.07, -6.02, 29.9], [-1.92, -7.57, 30.09]], "largest_force_eV_per_A": 0.055}, "notes_on_the_results": {"warnings": ["The comparison with measurements had no search of the whole zone, and took every spin–orbit shift from r²SCAN, so it doesn't test how the edges of GeTe are found here."]}, "run_times": ["structure search with the learned potential PET-MAD and D3 (240 atoms): 515 s on 16 vCPUs (AMD EPYC).", "r²SCAN+rVV10 potentials and edges of a bulk crystal in our DFT code, 2 runs (2 to 19 atoms): 6 to 11 s each on 16 vCPUs (AMD EPYC, Intel Xeon).", "HSE06 band edges of a bulk crystal in our DFT code (2 atoms): 11 s on 16 vCPUs (AMD EPYC).", "HSE06 band edges of a bulk crystal in our DFT code (19 atoms): 8 s on 60 vCPUs (AMD EPYC).", "r²SCAN+rVV10 relaxation of a slab in our DFT code, 3 runs (88 to 240 atoms): 113 to 2,013 s each on 16 vCPUs (AMD EPYC).", "r²SCAN+rVV10 single point of a slab in our DFT code (240 atoms): 422 s on 60 vCPUs (AMD EPYC).", "r²SCAN+rVV10 single point of a slab in our DFT code, 2 runs (88 to 152 atoms): 102 to 167 s each on 16 vCPUs (AMD EPYC, Intel Xeon).", "HSE06 band edges of GeTe, at listed points and over the zone, in our DFT code (2 atoms): 11 s on 16 vCPUs (AMD EPYC).", "HSE06 band edges of GeTe over the zone, without and with spin–orbit coupling, each started from r²SCAN, in our DFT code (2 atoms): 110 s on 16 vCPUs (Intel Xeon).", "HSE06 band edges of Y₆WO₁₂, at listed points and over the zone, in our DFT code (19 atoms): 19 s on 16 vCPUs (AMD EPYC)."]}